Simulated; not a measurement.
{"property": "nucleation of a metal on a surface: a small cluster, flat against heaped", "metal": "Al", "atoms": 6, "substrate": "Rh(111)", "series": ["Al clusters on Rh(111), by the number of atoms", "Clusters of 6 atoms on Rh(111), by the metal", "Clusters of 6 Al atoms, by the substrate"], "slab": "The slab was cut from the bulk crystal, and its lowest 32 atoms are held. Its cell has 64 atoms.", "method": "Plane-wave PAW DFT, with a dipole correction, a 3×3 k-mesh and 0.15 eV of Gaussian smearing, from which the energies are extrapolated to none. PBEsol (cutoff 420 eV) chose the structures. r²SCAN+rVV10 (450 eV) and RPBE (420 eV) relaxed those again wherever they give a value, with no wider search. Each of these has its own lattice constant. In the DFT code each final energy had a search for lower electronic states with collinear spins, which doesn't try every magnetic order. There is no spin–orbit, zero-point or thermal term, and no vibrations were calculated. The free atom is in each method's lowest state, which needn't be the real atom's.", "search": "The learned potentials PET-MAD-S v1.6.0 and PET-OMat-S v1.0.0 (with D3) relaxed 240 random, grown and altered starts, and any that split or came within 4.3 Å of its periodic image was dropped. PBEsol at 420 eV on a 2×2 k-mesh shifted off Γ began to relax 11 of their low structures, and went on with 2, of which 2 had the full settings. A potential also chose some of the relaxations' steps, but every structure here ends on DFT's own forces (at most 0.06 eV/Å, or 0.08 in the other relaxed methods).", "definitions": "A cluster is heaped if an atom sits on top of others, or stands over 1.2 Å above one and clearly further from the slab, so an upright one counts. Any other is called flat, and can be tilted, puckered or even three-dimensional. Either may be a saddle. One under which a bond of the slab has parted counts apart, as reacted. Reactions, alloying and defects weren't searched for. But for their difference, the energies are of the lower of flat and heaped, and a positive binding is a gain.", "known_errors": "This method missed our own marks against measurements. In r²SCAN+rVV10, dimers' binding on metals had a median error of 47% (0.09 eV; always guessing the measured median gives 34%), too strong in 6 of 14, with the right sign in 10 of 11 changes over 0.1 eV. Lone atoms' binding, nearly all on metals, had a median error of 26% (0.53 eV; always guessing the measured median gives 15%), too strong in 21 of 26, with the right sign in 48 of 62 changes over 0.1 eV. Whether the flat cluster of six is the lower gave the observed wetting in 50 of 59 pairs, and wrongly said 'wets' in 9 and 'does not wet' in 0, while guessing that metals alone are wetted gets 50. No nitride, silica or passivated face was among these. A search of twice the effort from another seed, on 25 random pairs of this sort, ended over 0.1 eV lower for 8 of 129 structures and as much higher for 1 (by at most 1.2 eV, or 11% of that one's binding against free atoms). It found 6 forms that the first hadn't, and missed 3. With a denser mesh (and a metal one layer thicker) or a wider sheet, the binding per atom of 12 clusters of four against free atoms moved by at most 0.09 eV (2%). Heaped less flat moved by at most 0.11 eV (10% of its mean size), but for one case whose new search missed the lowest heap, by 2.0 eV.", "doubts": ["Some of these results are doubtful; see the notes after them."], "energies_eV": {"heaped less flat, for the whole cluster (positive if flat is lower)": {"PBEsol": 2.54, "r²SCAN+rVV10": 2.63, "RPBE": 2.17}, "binding per atom, against lone adatoms": {"PBEsol": 0.22, "r²SCAN+rVV10": 0.22, "RPBE": 0.22}, "binding of the last atom, against a lone adatom": {"PBEsol": 0.42, "r²SCAN+rVV10": 0.45, "RPBE": 0.42}, "energy per atom over the bulk metal": {"PBEsol": -1.17, "r²SCAN+rVV10": -1.23, "RPBE": -1.02}, "binding per atom, against free atoms": {"PBEsol": 4.98, "r²SCAN+rVV10": 4.97, "RPBE": 4.18}, "binding against two clusters, of 4 and 2 atoms": {"PBEsol": 0.68, "r²SCAN+rVV10": 0.69, "RPBE": 0.64}, "binding against two clusters, of 3 and 3 atoms": {"PBEsol": 0.39, "r²SCAN+rVV10": 0.42, "RPBE": 0.39}}, "agreement_on_the_sign": {"heaped less flat, for the whole cluster (positive if flat is lower)": "all 3 methods agree", "binding per atom, against lone adatoms": "all 3 methods agree"}, "structures_in_PBEsol": {"surface_cell_ang": [[10.69, 0.0], [5.35, 9.26]], "flat": {"shape": "planar", "raised_atoms": 0, "distances_between_neighbours_ang": [2.76, 2.76, 2.76, 2.76, 2.76, 2.76, 2.86, 2.86, 2.86], "each_atom's_nearest_in_the_slab_ang": ["Rh 2.46, Rh 2.46, Rh 2.56", "Rh 2.46, Rh 2.46, Rh 2.56", "Rh 2.40, Rh 2.48, Rh 2.48", "Rh 2.40, Rh 2.48, Rh 2.48", "Rh 2.46, Rh 2.46, Rh 2.56", "Rh 2.40, Rh 2.48, Rh 2.48"], "heights_over_the_clean_slab's_highest_atom_but_H_ang": [2.0, 2.0, 1.94, 1.94, 2.0, 1.94], "largest_move_of_a_slab_atom_but_H_ang": 0.09, "bader_charge_e": 6.66, "atoms'_Hirshfeld_moments_muB": [0.0, 0.0, 0.0, 0.0, 0.0, 0.0], "moment_of_the_cell_muB": 0.0, "work_function_eV": 4.3, "binding_within_the_cluster_lifted_off_and_frozen_eV": 11.61, "binding_of_that_frozen_cluster_to_the_slab_eV": 18.25, "distance_to_its_periodic_image_ang": 5.2, "atoms_from_its_middle_ang": ["Al 0.00 1.65 0.03", "Al -1.43 -0.83 0.03", "Al -2.76 1.59 -0.03", "Al 2.76 1.59 -0.03", "Al 1.43 -0.83 0.03", "Al 0.00 -3.18 -0.03"], "nearest_slab_atoms_ang": ["Rh -4.05 2.34 -1.91", "Rh 0.00 -4.67 -1.91", "Rh 4.05 2.34 -1.91", "Rh 1.34 2.37 -1.90", "Rh -1.38 -2.34 -1.90", "Rh -2.72 -0.03 -1.90", "Rh 1.38 -2.34 -1.90", "Rh -1.34 2.37 -1.90", "Rh 2.72 -0.03 -1.90", "Rh 0.00 0.00 -1.92"]}, "heaped": {"shape": "three-dimensional", "raised_atoms": 1, "distances_between_neighbours_ang": [2.59, 2.59, 2.67, 2.87, 2.87, 2.91, 2.91, 2.98, 3.19], "each_atom's_nearest_in_the_slab_ang": ["Rh 2.39, Rh 2.42, Rh 2.53", "Rh 2.36, Rh 2.53, Rh 2.53", "Rh 4.00", "Rh 2.47, Rh 2.50, Rh 2.50", "Rh 2.36, Rh 2.53, Rh 2.53", "Rh 2.39, Rh 2.42, Rh 2.53"], "heights_over_the_clean_slab's_highest_atom_but_H_ang": [1.91, 1.97, 3.93, 2.01, 1.97, 1.91], "largest_move_of_a_slab_atom_but_H_ang": 0.13, "bader_charge_e": 5.45, "atoms'_Hirshfeld_moments_muB": [0.0, 0.0, 0.0, 0.0, 0.0, 0.0], "moment_of_the_cell_muB": 0.0, "work_function_eV": 4.33, "binding_within_the_cluster_lifted_off_and_frozen_eV": 10.56, "binding_of_that_frozen_cluster_to_the_slab_eV": 16.76, "distance_to_its_periodic_image_ang": 4.9, "atoms_from_its_middle_ang": ["Al 1.64 2.67 -0.37", "Al -1.04 -2.44 -0.32", "Al -1.35 -0.78 1.65", "Al 0.26 0.15 -0.27", "Al -2.64 0.32 -0.32", "Al 3.13 0.08 -0.37"], "nearest_slab_atoms_ang": ["Rh -1.06 -3.76 -2.27", "Rh -3.79 0.96 -2.27", "Rh 2.99 3.27 -2.25", "Rh 4.33 0.96 -2.25", "Rh 0.21 3.28 -2.23", "Rh 2.95 -1.46 -2.23", "Rh 1.60 0.92 -2.20", "Rh 0.29 -1.42 -2.21", "Rh -1.09 0.96 -2.21", "Rh -2.44 -1.41 -2.16"]}}, "lone_adatom": {"binding_against_the_free_atom_eV": {"PBEsol": 4.75, "r²SCAN+rVV10": 4.75, "RPBE": 3.96}, "in_PBEsol": {"each_atom's_nearest_in_the_slab_ang": ["Rh 2.40, Rh 2.40, Rh 2.40"], "heights_over_the_clean_slab's_highest_atom_but_H_ang": [1.8], "largest_move_of_a_slab_atom_but_H_ang": 0.09, "bader_charge_e": 1.24, "atoms'_Hirshfeld_moments_muB": [0.0], "moment_of_the_cell_muB": 0.0, "work_function_eV": 4.85}}, "free_atom's_unpaired_electrons": {"PBEsol": 1.0, "r²SCAN+rVV10": 1.0, "RPBE": 1.0}, "bulk_metal_cohesive_energy_eV": {"PBEsol": 3.81, "r²SCAN+rVV10": 3.74, "RPBE": 3.16}, "clean_slab_in_PBEsol": {"work_function_eV": 5.29}, "other_runs": "Those of the lone adatom, the clean slab and the other references are in this pair's record of two atoms, and each smaller cluster's in its own.", "notes_on_the_results": {"doubts": ["With 4, 5 and 6 Al a learned potential gave a lower structure that came too near its periodic image, such as an endless chain, so a larger cell may hold a lower and longer shape.", "The program questioned the state or energy of the flat cluster of 5 in r²SCAN+rVV10 (unconfirmed_state), the heaped cluster of 5 in r²SCAN+rVV10 (lower_energy_magnetic_state), the flat cluster in r²SCAN+rVV10 (unconfirmed_state) and the heaped cluster in r²SCAN+rVV10 (unconfirmed_state).", "The clean slab is magnetic in r²SCAN+rVV10, which may be an artefact, and the energies there include whatever of that magnetism the metal quenches."]}, "run_times": ["search for a cluster's structures on the learned potential PET-MAD-S v1.6.0 (70 atoms): 650 s on 8 vCPUs (AMD EPYC).", "search for a cluster's structures on the learned potential PET-OMat-S v1.0.0 (70 atoms): 377 s on 8 vCPUs (AMD EPYC).", "PBEsol points of a first look at a cluster (first steps chosen on PET-MAD-S v1.6.0, corrected to them), in the DFT code, 6 runs (70 atoms): 59 to 253 s each on 8 vCPUs (AMD EPYC 9755, Intel Xeon).", "PBEsol points of a first look at a cluster (first steps chosen on PET-OMat-S v1.0.0, corrected to them), in the DFT code, 5 runs (70 atoms): 59 to 183 s each on 8 vCPUs (AMD EPYC, AMD EPYC 9755, Intel Xeon).", "PBEsol points that relax a cluster, with the search for lower states (first steps chosen on PET-MAD-S v1.6.0, corrected to them), in the DFT code (70 atoms): 335 s on 16 vCPUs (Intel Xeon).", "PBEsol points that relax a cluster, with the search for lower states (first steps chosen on PET-OMat-S v1.0.0, corrected to them), in the DFT code (70 atoms): 585 s on 16 vCPUs (Intel Xeon).", "r²SCAN+rVV10 points that relax a cluster, with the search for lower states (first steps chosen on PET-MAD-S v1.6.0, corrected to them), in the DFT code (70 atoms): 2,882 s on 16 vCPUs (AMD EPYC).", "RPBE points that relax a cluster, with the search for lower states (first steps chosen on PET-MAD-S v1.6.0, corrected to them), in the DFT code (70 atoms): 408 s on 16 vCPUs (AMD EPYC).", "PBEsol single points of a cluster lifted off its slab, with the search for lower states, in the DFT code, 2 runs (6 atoms): 71 to 73 s each on 8 vCPUs (Intel Xeon).", "r²SCAN+rVV10 points that relax a cluster, with the search for lower states (first steps chosen on PET-OMat-S v1.0.0, corrected to them), in the DFT code (70 atoms): 3,488 s on 16 vCPUs (AMD EPYC).", "RPBE points that relax a cluster, with the search for lower states (first steps chosen on PET-OMat-S v1.0.0, corrected to them), in the DFT code (70 atoms): 396 s on 16 vCPUs (AMD EPYC)."]}